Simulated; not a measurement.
{"material": "I4/mcm Co₂B(110) on P2₁/c HfO₂(11-1)", "family": "metals on semiconductors and insulators", "design": {"substrate": "HfO2", "film": "Co2B", "fit": 1}, "method": "One abrupt interface between two stoichiometric slabs in vacuum, at 0 K, with the film strained to the substrate. Indices are on the axes of each space group's standard setting. Each crystal was relaxed beforehand in r²SCAN+rVV10 in VASP. The learned potential PET-MAD ranked its faces and endings, and with D3 chose the arrangement, and but for magnetic metals and some other magnets set the film's thinning and inner displacements and each slab's far face, which DFT holds as they are. r²SCAN+rVV10 in our DFT code (PAW, 480 eV, dipole correction) relaxed up to 6 Å on each side of the interface, and the same atoms of each slab alone, for up to three pairs of endings. The values are those of the pair with the highest work of separation less the cost of its two cuts, which is the potential's less what the bare slabs gain in DFT. Band edges are those of the unstrained bulk crystals in HSE06, plus any spin–orbit shift from r²SCAN in VASP, lined up by the atoms' potentials in each slab's middle, and followed to the interface along any field there.", "check_against_measurements": {"summary": "The barriers were compared with published measurements on 249 pairs, whatever face was measured and with a pair's two barriers related by its measured gap, and were 0.45 eV off for electrons and 0.53 for holes (root mean square), with the largest misses on wide gaps. Their differences between two substrates under one metal beat predicting none, though for electrons only narrowly without the gaps of over 5 eV, but those between two metals on one substrate didn't: they were 0.44 eV off against 0.38, though 70% of those measured at 0.2 eV or more had the right sign. The works were compared with those of 62 pairs, mostly from liquid drops on ceramics or glass and then raised by 28% (the median by which the solid metals' calculated surface energies exceed their liquids' measured surface tensions), and were 0.76 J/m² too high on average, most of all on nitrides, SiC and diamond, and their differences were worse than predicting none (1.04 against 0.54 J/m²). The dipole is unchecked. Where two metals' barriers were calculated to differ by 0.65 eV or more, the measured difference was typically a third of that, so a ranking of metals is the calculation's, and may not hold in real contacts. The 25 electron barriers that were calculated at 0.6 eV or less, with 1.5 eV or more for holes, were 0.5 eV too low on average. About a fifth of the library was added after this comparison: most of its magnets, ordered alloys and semimetals, every crystal of over 24 atoms, and those with Pr, Nd or a noble gas. Eleven electron barriers with those metals, seven of them Cr's, were then 0.77 eV off, or 0.43 without Cr on BN, which was 2.2 eV too low. Three more were stopped unfinished.", "properties": {"electron barrier": {"bar": "missed, with an error in a change of substrate of 0.63 eV, against a bar of 0.40 and 1.31 for predicting no change", "least_change_taken_as_resolved": "0.65 eV"}, "hole barrier": {"bar": "missed, with an error in a change of substrate of 0.80 eV, against a bar of 0.40 and 1.71 for predicting no change", "least_change_taken_as_resolved": "0.8 eV"}}, "failed": {"a barrier's change between two metals on one substrate": "an error of 0.44 eV, against a bar of 0.40 and 0.38 for predicting no change", "work of separation": "an error in a change of 1.04 J/m², against a bar of 0.45 and 0.54 for predicting no change"}}, "known_limit": "Against measurements of liquid metals on crystals with a gap, this method's works of separation did worse than predicting no change. They are those of ideal, clean faces, and can be many times the measured ones, above all on diamond, SiC and nitrides.", "warnings": ["Nothing tests whether the two crystals would react, or whether this interface could be grown. Other faces, endings or oxygen contents can give very different values."], "caution": "Some of these results are doubtful; see the notes after them.", "substrate": {"formula": "HfO2", "space_group": "P2_1/c", "lattice_lengths_A": [5.093, 5.17, 5.267], "face": "(11-1)", "cells_in_the_ending": 1, "outer_planes_before_relaxing": "O, O₂ at 0.5 Å, Hf₂O at 1.0 Å, Hf₂O at 1.4 Å", "hse06_gap_eV": 5.67, "r2scan_rvv10_gap_without_spin_orbit_coupling_eV": 4.57, "spin_orbit_coupling_included": true, "bare_ionisation_energy_eV": 7.94, "bare_electron_affinity_eV": 2.28}, "film": {"formula": "Co2B", "space_group": "I4/mcm", "lattice_lengths_A": [4.914, 4.914, 4.244], "face": "(110)", "cells_in_the_ending": 1, "outer_planes_before_relaxing": "Co₂, Co at 1.2 Å, B₂ at 1.7 Å, Co at 2.3 Å", "note": "The lattice lengths are the unstrained crystal's, and the bare levels the strained film's.", "bare_work_function_eV": 4.75}, "fit": "3 cells of Co₂B(110) on 1 of HfO₂(11-1), with [1-10] along [101], in 43.6 Å² and 144 atoms; the film is strained by +2.4% and −3.8% in the plane and +0.7% along its normal", "values": {"electron_barrier_eV": 1.79, "hole_barrier_eV": 3.87, "work_of_separation_J_per_m2": 1.82, "shortest_distance_across_A": 1.9, "interface_dipole_eV": 0.68}, "standard_errors": {}, "definitions": {"electron_barrier_eV": "The substrate's conduction edge less the Fermi level.", "hole_barrier_eV": "The Fermi level less the substrate's valence edge.", "work_of_separation_J_per_m2": "The energy to part the interface into two relaxed slabs, with the film still strained.", "shortest_distance_across_A": "The shortest distance between an atom of the substrate and one of the film.", "interface_dipole_eV": "How far joining raises the film's levels against the substrate's, from where a common vacuum level puts them."}, "search": ["the learned potential PET-MAD, with D3's dispersion, relaxed 32 placings of 2 pairs of endings, and has a work of separation of 1.79 J/m² for this one", "HfO₂ ends, before relaxing and in one cell of its face, in O, O₂ at 0.5 Å, Hf₂O at 1.0 Å, Hf₂O at 1.4 Å", "Co₂B ends, before relaxing and in one cell of its face, in Co₂, Co at 1.2 Å, B₂ at 1.7 Å, Co at 2.3 Å", "the potential has no spin, and was given Ni in place of Co", "in the search, ferromagnetic Co₂B kept its bulk's structure throughout"], "other_endings": ["in the same DFT with Co₂B ending in Co, B₂ at 0.6 Å, Co at 1.1 Å, Co₂ at 2.3 Å, which ranks 0.30 J/m² behind: electron barrier 2.06 eV, hole barrier 3.61 eV, dipole +0.13 eV and work of separation 1.54 J/m² (its joined cell's furthest atom, of O, moved 0.27 Å)"], "bonding": "shortest distance across 1.90 Å (Co–O, the film's atom first); contacts within 1.17 times their covalent radii and 0.7 Å of both atoms' shortest: Co–O 11.5 per nm² at 1.90–2.13 Å, Co–Hf 6.9 per nm² at 2.76–3.46 Å", "structure": {"cell_A": [[6.701, 0.0, 0.0], [3.217, 6.506, 0.0], [0.0, 0.0, 46.08]], "symbols": "O O O Hf O Hf Hf O Hf O O O O O O Hf O Hf Hf O Hf O O O O O O Hf O Hf Hf O Hf O O O O O O Hf O Hf Hf O Hf O O O O O O Hf O Hf Hf O Hf O O O O O O Hf O Hf Hf O Hf O O O Co B B Co Co Co Co B B Co Co Co Co B B Co Co Co Co B B Co Co Co Co B B Co Co Co Co B B Co Co Co Co B B Co Co Co Co B B Co Co Co Co B B Co Co Co Co B B Co Co Co Co B B Co Co Co Co B B Co Co Co", "substrate_atoms": 72, "positions_from_the_learned_potential_A": [[4.36, 2.14, 6.87], [1.39, 1.3, 7.32], [6.09, 4.48, 7.41], [6.1, 2.25, 7.76], [5.95, 0.16, 7.82], [4.46, 5.87, 8.04], [7.86, 5.16, 8.32], [3.08, 4.29, 7.98], [2.99, 2.24, 8.3], [3.2, 0.11, 8.82], [7.71, 3.19, 9.03], [4.91, 2.4, 9.36], [4.22, 6.13, 10.0], [8.16, 5.44, 10.38], [2.74, 2.02, 10.6], [6.17, 6.36, 10.92], [5.99, 4.32, 11.08], [7.93, 3.39, 11.16], [4.69, 2.76, 11.35], [6.63, 1.84, 11.47], [9.64, 6.34, 11.63], [3.19, 4.17, 11.93], [4.45, 0.74, 12.14], [4.88, 6.46, 12.51], [7.72, 3.81, 13.18], [4.93, 3.02, 13.55], [9.41, 6.12, 13.76], [2.96, 3.93, 14.07], [2.76, 1.91, 14.21], [4.7, 1.02, 14.33], [1.47, 0.35, 14.5], [6.62, 5.97, 14.62], [6.43, 3.94, 14.76], [6.67, 1.76, 15.07], [4.45, 4.85, 15.28], [8.36, 4.06, 15.65], [4.5, 1.42, 16.32], [1.71, 0.63, 16.69], [6.19, 3.72, 16.89], [6.44, 1.54, 17.2], [9.46, 6.02, 17.34], [4.7, 5.13, 17.46], [8.17, 4.46, 17.64], [3.4, 3.57, 17.75], [3.21, 1.55, 17.9], [6.67, 5.87, 18.2], [1.23, 2.46, 18.41], [5.15, 1.66, 18.78], [4.5, 5.53, 19.45], [8.41, 4.76, 19.84], [2.97, 1.3, 20.05], [6.43, 5.64, 20.34], [6.23, 3.62, 20.45], [1.47, 2.74, 20.57], [4.95, 2.05, 20.75], [6.89, 1.17, 20.92], [3.22, 5.65, 21.03], [3.44, 3.46, 21.31], [4.72, 0.04, 21.61], [5.17, 5.74, 22.0], [7.94, 3.24, 22.56], [5.19, 2.33, 22.92], [2.95, 5.42, 23.18], [3.23, 3.23, 23.41], [3.04, 1.19, 23.61], [4.99, 0.36, 23.7], [4.88, 6.19, 23.98], [6.91, 5.4, 24.42], [6.68, 3.27, 24.18], [6.85, 1.12, 24.47], [4.74, 4.16, 24.54], [1.9, 3.17, 24.96], [4.04, 1.53, 39.21], [2.35, 2.62, 38.64], [2.39, 0.45, 38.64], [7.39, 1.53, 38.07], [5.17, 1.53, 36.89], [2.91, 1.53, 36.89], [7.39, 1.53, 35.71], [2.39, 0.45, 35.14], [2.35, 2.62, 35.14], [4.04, 1.53, 34.57], [1.82, 1.53, 33.39], [6.26, 1.53, 33.39], [4.04, 1.53, 32.21], [2.35, 2.62, 31.64], [2.39, 0.45, 31.64], [7.39, 1.53, 31.07], [5.17, 1.53, 29.89], [2.91, 1.53, 29.89], [7.39, 1.53, 28.71], [2.39, 0.45, 28.14], [2.35, 2.62, 28.14], [4.04, 1.53, 27.57], [1.82, 1.53, 26.39], [6.26, 1.53, 26.39], [7.35, 3.7, 39.21], [5.65, 4.79, 38.64], [5.7, 2.62, 38.64], [4.0, 3.7, 38.07], [8.48, 3.7, 36.89], [6.22, 3.7, 36.89], [4.0, 3.7, 35.71], [5.7, 2.62, 35.14], [5.65, 4.79, 35.14], [7.35, 3.7, 34.57], [5.13, 3.7, 33.39], [2.87, 3.7, 33.39], [7.35, 3.7, 32.21], [5.65, 4.79, 31.64], [5.7, 2.62, 31.64], [4.0, 3.7, 31.07], [8.48, 3.7, 29.89], [6.22, 3.7, 29.89], [4.0, 3.7, 28.71], [5.7, 2.62, 28.14], [5.65, 4.79, 28.14], [7.35, 3.7, 27.57], [5.13, 3.7, 26.39], [2.87, 3.7, 26.39], [3.95, 5.87, 39.21], [5.74, 0.45, 38.64], [9.0, 4.79, 38.64], [7.3, 5.87, 38.07], [5.08, 5.87, 36.89], [9.53, 5.87, 36.89], [7.3, 5.87, 35.71], [9.0, 4.79, 35.14], [5.74, 0.45, 35.14], [3.95, 5.87, 34.57], [8.43, 5.87, 33.39], [6.18, 5.87, 33.39], [3.95, 5.87, 32.21], [5.74, 0.45, 31.64], [9.0, 4.79, 31.64], [7.3, 5.87, 31.07], [5.08, 5.87, 29.89], [9.53, 5.87, 29.89], [7.3, 5.87, 28.71], [9.0, 4.79, 28.14], [5.74, 0.45, 28.14], [3.95, 5.87, 27.57], [8.43, 5.87, 26.39], [6.18, 5.87, 26.39]], "relaxed_positions_A": [[4.36, 2.14, 6.87], [1.39, 1.3, 7.32], [6.09, 4.48, 7.41], [6.1, 2.25, 7.76], [5.95, 0.16, 7.82], [4.46, 5.87, 8.04], [7.86, 5.16, 8.32], [3.08, 4.29, 7.98], [2.99, 2.24, 8.3], [3.2, 0.11, 8.82], [7.71, 3.19, 9.03], [4.91, 2.4, 9.36], [4.22, 6.13, 10.0], [8.16, 5.44, 10.38], [2.74, 2.02, 10.6], [6.17, 6.36, 10.92], [5.99, 4.32, 11.08], [7.93, 3.39, 11.16], [4.69, 2.76, 11.35], [6.63, 1.84, 11.47], [9.64, 6.34, 11.63], [3.19, 4.17, 11.93], [4.45, 0.74, 12.14], [4.88, 6.46, 12.51], [7.72, 3.81, 13.18], [4.93, 3.02, 13.55], [9.41, 6.12, 13.76], [2.96, 3.93, 14.07], [2.76, 1.91, 14.21], [4.7, 1.02, 14.33], [1.47, 0.35, 14.5], [6.62, 5.97, 14.62], [6.43, 3.94, 14.76], [6.67, 1.76, 15.07], [4.45, 4.85, 15.28], [8.36, 4.06, 15.65], [4.5, 1.42, 16.32], [1.71, 0.63, 16.69], [6.19, 3.72, 16.89], [6.44, 1.54, 17.2], [9.46, 6.02, 17.34], [4.7, 5.13, 17.46], [8.17, 4.46, 17.64], [3.4, 3.57, 17.75], [3.21, 1.55, 17.9], [6.67, 5.87, 18.2], [1.23, 2.46, 18.41], [5.15, 1.66, 18.78], [4.5, 5.53, 19.45], [8.41, 4.75, 19.83], [2.97, 1.3, 20.04], [6.43, 5.63, 20.36], [6.22, 3.6, 20.42], [1.46, 2.74, 20.59], [4.94, 2.05, 20.77], [6.9, 1.16, 20.93], [3.21, 5.65, 21.04], [3.44, 3.46, 21.3], [4.72, 0.04, 21.59], [5.16, 5.7, 21.99], [7.93, 3.29, 22.55], [5.18, 2.34, 22.91], [2.93, 5.43, 23.18], [3.22, 3.22, 23.41], [3.02, 1.19, 23.52], [4.97, 0.36, 23.73], [4.85, 6.2, 23.99], [6.89, 5.4, 24.4], [6.66, 3.28, 24.18], [6.86, 1.15, 24.38], [4.71, 4.15, 24.56], [1.91, 3.1, 24.98], [4.06, 1.55, 39.17], [2.37, 2.63, 38.6], [2.41, 0.46, 38.6], [7.41, 1.55, 38.03], [5.19, 1.55, 36.85], [2.94, 1.55, 36.85], [7.41, 1.55, 35.67], [2.41, 0.46, 35.1], [2.37, 2.63, 35.1], [4.06, 1.55, 34.53], [1.84, 1.55, 33.35], [6.29, 1.55, 33.35], [4.06, 1.55, 32.17], [2.37, 2.63, 31.6], [2.41, 0.46, 31.6], [7.42, 1.54, 31.04], [5.21, 1.54, 29.86], [2.92, 1.55, 29.84], [7.44, 1.54, 28.66], [2.4, 0.38, 28.11], [2.36, 2.7, 28.14], [4.01, 1.54, 27.48], [1.89, 1.59, 26.41], [6.27, 1.45, 26.31], [7.37, 3.71, 39.17], [5.67, 4.8, 38.6], [5.72, 2.63, 38.6], [4.02, 3.71, 38.03], [8.5, 3.71, 36.85], [6.24, 3.71, 36.85], [4.02, 3.71, 35.67], [5.72, 2.63, 35.1], [5.67, 4.8, 35.1], [7.37, 3.71, 34.53], [5.15, 3.71, 33.35], [2.89, 3.71, 33.35], [7.37, 3.71, 32.17], [5.67, 4.8, 31.6], [5.72, 2.63, 31.6], [4.02, 3.71, 31.04], [8.51, 3.71, 29.88], [6.22, 3.72, 29.85], [4.07, 3.71, 28.69], [5.72, 2.48, 28.06], [5.67, 4.94, 28.08], [7.3, 3.72, 27.55], [5.16, 3.72, 26.5], [2.86, 3.79, 26.48], [3.97, 5.88, 39.17], [5.76, 0.46, 38.6], [9.02, 4.8, 38.6], [7.33, 5.88, 38.03], [5.1, 5.88, 36.85], [9.55, 5.88, 36.85], [7.33, 5.88, 35.67], [9.02, 4.8, 35.1], [5.76, 0.46, 35.1], [3.97, 5.88, 34.53], [8.45, 5.88, 33.35], [6.2, 5.88, 33.35], [3.97, 5.88, 32.17], [5.76, 0.46, 31.6], [9.02, 4.8, 31.6], [7.33, 5.89, 31.04], [5.12, 5.88, 29.86], [9.53, 5.9, 29.85], [7.35, 5.9, 28.69], [9.03, 4.73, 28.17], [5.75, 0.56, 28.11], [3.93, 5.88, 27.48], [8.47, 5.84, 26.46], [6.24, 5.91, 26.36]], "largest_force_eV_per_A": 0.103}, "notes_on_the_results": {"warnings": ["Relaxation hadn't settled in the joined cell (0.10 eV/Å)."]}, "run_times": ["structure search with the learned potential PET-MAD and D3 (144 atoms): 263 s on 16 vCPUs (AMD EPYC).", "r²SCAN+rVV10 potentials and edges of a bulk crystal in our DFT code (12 atoms): 13 s on 16 vCPUs (AMD EPYC).", "HSE06 band edges of a bulk crystal in our DFT code (12 atoms): 9 s on 16 vCPUs (AMD EPYC).", "r²SCAN+rVV10 relaxation of a slab in our DFT code, 8 runs (72 to 144 atoms): 105 to 8,452 s each on 16 vCPUs (AMD EPYC, Intel Xeon).", "r²SCAN+rVV10 single point of a slab in our DFT code, 2 runs (144 atoms): 1,464 to 1,493 s each on 60 vCPUs (AMD EPYC).", "r²SCAN+rVV10 single point of a slab in our DFT code, 3 runs (72 atoms): 121 to 807 s each on 16 vCPUs (AMD EPYC)."]}